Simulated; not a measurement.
{"formula": "La2W2C3", "space_group": "P2_1/c", "property": "plasma frequency and Fermi velocity", "method": {"name": "r²SCAN", "program": "The DFT code and BoltzTraP2 26.3.1", "known_error": "In our tests on 28 metals, its plasma frequencies missed the measured ones by 13% in the median and were mostly too high, most of all in the magnets Fe and FeSn, at 1.7 and 2.6 times the measured."}, "notes": ["BoltzTraP2 interpolated the bands from 978 irreducible k-points. The sums over the Fermi surface are at 300 K, without spin–orbit coupling. The plasma frequency is Drude's, unscreened. All electrons are taken to have one mean free path λ, which isn't calculated. Correlations that make electrons heavier are left out."], "structure": {"cell": {"a": 5.991, "b": 6.784, "c": 12.257, "beta": 112.89}, "sites": [["La", "4e", 0.1547, 0.2065, 0.0934], ["La", "4e", 0.233, 0.5009, 0.8675], ["W", "4e", 0.3161, 0.7403, 0.1677], ["W", "4e", 0.3324, 0.0122, 0.879], ["C", "4e", 0.0196, 0.1408, 0.851], ["C", "4e", 0.3704, 0.6879, 0.5149], ["C", "4e", 0.4708, 0.0238, 0.7428]], "relaxed_in": "r²SCAN", "starting_structure": "a guess, made by putting other elements into another crystal's structure, and relaxing or resizing it with learned potentials"}, "values": {"plasma_frequency_eV": 2.03, "rms_fermi_velocity_1e5_m_per_s": 2.57, "resistivity_times_mean_free_path_1e-16_ohm_m2": 32.6, "lowest_plasma_frequency_eV": 1.65, "highest_plasma_frequency_eV": 2.61, "resistivity_times_mean_free_path_along_best_axis_1e-16_ohm_m2": 20.4, "resistivity_times_mean_free_path_along_worst_axis_1e-16_ohm_m2": 46.6}, "ground_state": {"method": "r²SCAN", "program": "dft", "energy_above_hull_meV_per_atom": 0, "magnetic_order": "none"}, "notes_on_the_results": {"notes": ["The plasma frequency is 2.61 eV at 8° from a, 1.67 at 8° from the normal to the ab plane and 1.65 along b, with a root mean square of 2.03. On their own k-mesh, these sums have 0.39 states per eV and atom at the Fermi level.", "The resistivity times λ is 20.4 × 10⁻¹⁶ Ω m² at 7° from a, 46.2 along b and 46.6 at 7° from the normal to the ab plane, with a harmonic mean of 32.6."]}, "run_times": {"this_property": ["r²SCAN single point with band energies, 7 runs (28 atoms, 108 k-points): from 20 s (bands at 53 k-points) to 2.0 min (bands at 320 k-points) on 16 vCPUs (AMD EPYC), summing to 8.1 min.", "BoltzTraP2, band interpolation and Boltzmann transport, 4 runs (28 atoms, 8 bands): from 2 s (53 irreducible k-points) to 7 s (978 irreducible k-points) on 4 vCPUs (AMD EPYC), summing to 15 s.", "Together these used 2.2 vCPU-hours."]}}